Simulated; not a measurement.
{"series": "The slip by 1/6[1 1 -2] on (1 1 1), in the glide set in zinc-blende SiC, by normal strain", "what_changes": "the normal strain", "about": "These values are gathered from the members' own records, and the series may have further members that aren't given here. A pair of members is compared in the methods that have both. The methods disagree on it if two put it in opposite orders, each by more than any stated margin, and it's otherwise too close to tell if one is within that margin. Signs are counted likewise. A percentage is null where the mean size is within the margin. Agreement between methods doesn't show that they're right.", "quantities": [{"quantity": "the highest energy on the straight path, in mJ/m²", "methods_and_checks": [{"for": ["−3% of normal strain", "+3% of normal strain"], "about": "r²SCAN relaxed a member in the DFT code, with plane waves and PAW, and any other functional is a single point on that structure, scaled to its own volume but for HSE06 and TASK. The strain lies along the normal, with the plane's lattice held. Every functional's energy is at r²SCAN's constant normal stress, and counts the work done against that, which is most of the strain's effect, so their agreement on it says little. The energy of slip hasn't been checked against measurements. The effect of strain or of carriers hasn't been checked against measurements."}, {"for": ["none"], "about": "r²SCAN relaxed a member in the DFT code, with plane waves and PAW, and any other functional is a single point on that structure, scaled to its own volume but for HSE06 and TASK. The energy of slip hasn't been checked against measurements."}], "members": [{"member": "−3% of normal strain", "r2SCAN": 3299.0, "HSE06": 3372.0, "PBEsol": 3163.0, "LDA": 3262.0}, {"member": "none", "note": "In HSE06 the DFT code warned of small_band_overlap. That is a numerical caution on a cell with little or no gap, and not a finding.", "r2SCAN": 3069.0, "HSE06": 3145.0, "PBEsol": 2910.0, "LDA": 3009.0}, {"member": "+3% of normal strain", "r2SCAN": 2868.0, "HSE06": 2945.0, "PBEsol": 2687.0, "LDA": 2784.0}], "agreement": {"margin": 5.0, "all methods": {"on_each_member's_sign": {"agree": 3, "disagree": 0}, "on_each_pair's_order": {"agree": 3, "disagree": 0}}, "HSE06 against r2SCAN": {"on_each_member's_sign": {"agree": 3, "disagree": 0}, "on_each_pair's_order": {"agree": 3, "disagree": 0}, "mean_difference": 75.3, "mean_absolute_difference_as_percent_of_the_mean_size": 2.4, "mean_absolute_difference_in_changes_between_members_as_percent_of_their_mean_size": 0.9}, "PBEsol against r2SCAN": {"on_each_member's_sign": {"agree": 3, "disagree": 0}, "on_each_pair's_order": {"agree": 3, "disagree": 0}, "mean_difference": -159.0, "mean_absolute_difference_as_percent_of_the_mean_size": 5.2, "mean_absolute_difference_in_changes_between_members_as_percent_of_their_mean_size": 10.4}, "LDA against r2SCAN": {"on_each_member's_sign": {"agree": 3, "disagree": 0}, "on_each_pair's_order": {"agree": 3, "disagree": 0}, "mean_difference": -60.3, "mean_absolute_difference_as_percent_of_the_mean_size": 2.0, "mean_absolute_difference_in_changes_between_members_as_percent_of_their_mean_size": 10.9}}}]}